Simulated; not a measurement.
{"reaction": "WO2Cl2 + In(CH3)3 → WO2(CH3)Cl + In(CH3)2Cl", "what": "Exchange of ligands in the gas: Cl on W changes places with CH3 on the In of In(CH3)3.", "about": "One reaction of two uncharged molecules in the gas. The first is a precursor for atomic layer or chemical vapour deposition, a fragment of one or the product of its earlier exchanges, and the other a co-reactant, etchant, by-product or radical that it may meet. Such reactions run where doses overlap, and are only analogues of those on a surface. The reaction was listed by rule, so the same pair may react faster in another way, and its molecules may never have been made. Each is taken as a monomer, though some, such as BH3 and many of Al's, dimerise. Formulas show which atoms are joined, and no multiple bonds.", "method": {"program": "PySCF 2.15.1, in Gaussian basis sets with density fitting. Elements beyond Kr have scalar-relativistic core potentials, and lighter ones no relativity.", "search": "The learned potential OrbMol-v2 searched each molecule's shapes, conformers and spins. It sought the path from random guesses with the bonds half made, and by drawing the free molecules together, and followed each saddle down on both sides. Isomers of one complex are taken to interconvert freely.", "structures": "The lowest few forms of each molecule and the lowest path's saddles were relaxed in ωB97X-D3(BJ), in def2-TZVP with def2-SVP on C and H. So were that path's intermediates, and the reactants' complex and the deepest one where the potential binds them by over 34 kJ/mol, in one whole spin. That functional also gave the harmonic vibrations (by finite differences), the dipoles, the Mayer bond orders and the Hirshfeld charges, whose free atoms are spherical, spin-restricted Hartree–Fock ones.", "energies": "Single points on those structures in def2-TZVPD, with no counterpoise correction. ωB97M-V is the main method, and each molecule has the spin that is lowest in it. Open shells are unrestricted, and so is a singlet saddle, pair's complex or molecule with a partly filled d shell, where ωB97X-D3(BJ) finds that lower. Those states were tested for stability only in that functional, from which the others start. The d⁰ molecules of Cr, Ru and Os were tested too, unless a doubt says otherwise, but are taken as open shells only where all four functionals prefer that by 8 kJ/mol or more, since exact exchange favours it. Other singlet molecules are restricted and untested. r²SCAN has no exact exchange, and usually puts barriers too low. Spin–orbit coupling is left out, but for the levels of free O, OH and halogen atoms, which are from separate first-order PBE0 runs in our DFT code.", "CCSD(T)": "On restricted Hartree–Fock orbitals with a frozen core, in def2-TZVPP, plus MP2's change on going to def2-QZVPP. It isn't extrapolated to a complete basis. Transition metals' outer s and p shells, and the d shells of Ga to Br and In to I, are correlated in these valence bases with no counterpoise correction, which overbinds their saddles and complexes (by up to 26 kJ/mol, or 39%, in a few tests in MP2).", "thermal_terms": "Ideal gases at 1 bar, of rigid rotors with unscaled harmonic vibrations, each in one conformer. The entropy of modes under about 100 cm⁻¹ is damped by Grimme's formula. All the methods share these terms."}, "known_errors": ["Against measurements on small molecules, ωB97M-V missed three of our five marks. Its reaction enthalpies are off by 7 kJ/mol on average (8%) in 27 cases with no transition metal, which passed, and by 20 (24%) in 14 with one, which missed. Its 16 rates of abstraction are off threefold on average, which passed. Its 12 other rates are off twentyfold, and their changes between like cases by 106%, which missed. The worst are its only two of transition metals: Ti(NMe2)4 with NH3 is ten million times too slow, for no known reason, and Fe(CO)4 with H2, which changes spin, 20,000 times too fast. Its 20 activation energies are off by 7 kJ/mol (42%), which missed. In that order CCSD(T), which lacks that Ti case, is off by 6%, 16%, elevenfold, eightfold and 21%. Four more cases have no calculated rate. Nearly all the rates are of silanes and germanes, and none is of Mo, W, Ru, Rh or Ir, nor of an exchange between centres, a silylation, an addition to an oxo or a transfer of O.", "In 47 random cases with a rate, most of them small, a separate search from other random starts gave one over ten times higher in 1 (2%), by 300,000 times, and over ten times lower in 2.", "DFT refines only the potential's lowest saddle for a stage, unless that fails. "], "molecules": {"WO2Cl2": {"spin": "singlet", "reacting_bonds": ["W–Cl 2.25 Å, order 1.09"], "charges_e": ["W +0.78"], "dipole_D": 1.84, "symmetry_number": 2}, "In(CH3)3": {"spin": "singlet", "reacting_bonds": ["In–C 2.15 Å, order 1.03"], "charges_e": ["In +0.60"], "dipole_D": 0.01, "symmetry_number": 6}, "WO2(CH3)Cl": {"spin": "singlet", "reacting_bonds": ["W–C 2.10 Å, order 1.06"], "charges_e": ["W +0.79"], "dipole_D": 2.96, "symmetry_number": 1}, "In(CH3)2Cl": {"spin": "singlet", "reacting_bonds": ["In–Cl 2.36 Å, order 0.92"], "charges_e": ["In +0.62"], "dipole_D": 3.84, "symmetry_number": 2}}, "reaction_enthalpy_at_298_K_kJ_mol": {"ωB97M-V": -46.7, "PW6B95-D3(BJ)": -45.4, "PBE0-D3(BJ)": -45.7, "r²SCAN-D4": -44.0, "CCSD(T)": -42.5, "range": "4.2 kJ/mol, 9% of their mean size", "signs": "agree"}, "of_which_zero_point_kJ_mol": 2.7, "reaction_entropy_at_298_K_J_mol_K": -2.1, "ωB97M-V_reaction_free_energy_at_1_bar_kJ_mol": {"100 °C": -46.2, "200 °C": -46.5, "300 °C": -46.8, "400 °C": -47.1}, "paths": [{"whole_spin": "singlet", "tries": 152, "path": "The lowest found, which DFT didn't confirm whole, so it has no rate. A lower one may exist.", "stages": [{"saddle_between": "the reactants' complex and an intermediate that of the reacting bonds has only the old W–Cl and the new W–C, by descents in DFT", "imaginary_mode_cm-1": "94i", "enthalpy_over_the_free_reactants_at_298_K_kJ_mol": {"ωB97M-V": -12.9, "PW6B95-D3(BJ)": -15.3, "PBE0-D3(BJ)": -11.4, "r²SCAN-D4": -17.1, "range": "5.7 kJ/mol, 40% of their mean size", "signs": "agree"}, "of_which_zero_point_kJ_mol": 4.9, "entropy_at_298_K_J_mol_K": -188.2, "parting": ["W–Cl 2.26 Å, order 1.13", "In–C 2.20 Å, order 0.87"], "forming": ["W–C 3.12 Å, order 0.19", "In–Cl 3.92 Å, order 0.00"], "other_bonds_between_the_two": ["O–In 2.41 Å, order 0.15"], "charge_on_the_first_reactants_atoms_e": 0.08, "structure_Å": "W 0.00 0.00 0.00; Cl -1.46 1.61 0.57; Cl -1.05 -1.03 -1.71; O 1.46 0.83 -0.36; O 0.20 -0.91 1.40; In 2.85 -0.74 -1.55; C 1.89 -2.42 -0.52; H 2.45 -3.23 -1.03; H 2.16 -2.46 0.55; H 0.83 -2.70 -0.63; C 2.19 -0.20 -3.52; H 1.21 -0.63 -3.76; H 2.91 -0.54 -4.28; H 2.11 0.90 -3.60; C 4.75 -0.24 -0.69; H 4.70 -0.29 0.41; H 5.53 -0.95 -1.02; H 5.07 0.77 -0.98"}], "lowest_complexes_found": [{"what": "the products' complex", "enthalpy_over_the_free_reactants_at_298_K_kJ_mol": {"ωB97M-V": -127.5, "PW6B95-D3(BJ)": -123.7, "PBE0-D3(BJ)": -121.8, "r²SCAN-D4": -123.9, "range": "5.7 kJ/mol, 5% of their mean size", "signs": "agree"}, "entropy_at_298_K_J_mol_K": -185.6, "parting": ["W–Cl 2.57 Å, order 0.50", "In–C 5.03 Å, order 0.00"], "forming": ["W–C 2.11 Å, order 1.05", "In–Cl 2.56 Å, order 0.47"], "other_bonds_between_the_two": ["O–In 2.24 Å, order 0.29"], "charge_on_the_first_reactants_atoms_e": -0.25}]}], "doubts": ["Some of these results are doubtful; see the notes after them."], "notes_on_the_results": {"doubts": ["DFT didn't confirm the potential's lowest saddle for a stage of the singlet path, so the one given is from its next, which was up to 39 kJ/mol higher.", "In DFT the singlet path stops at an intermediate, and the rest of the way wasn't followed, so a higher saddle may have been missed."]}, "run_times": ["search over shapes, conformers and spins, with the learned potential OrbMol-v2, 4 runs (5 to 13 atoms): 15 to 24 s each on 4 vCPUs (AMD EPYC, Intel Xeon).", "ωB97X-D3(BJ) relaxations and vibrations, and single points in four functionals, in PySCF, 2 runs (5 to 8 atoms): 180 to 191 s each on 8 vCPUs (AMD EPYC).", "ωB97X-D3(BJ) relaxations and vibrations, and single points in four functionals, in PySCF, 2 runs (10 to 13 atoms): 224 to 356 s each on 4 vCPUs (AMD EPYC).", "search for a reaction's path, with the learned potential OrbMol-v2, 2 runs (18 atoms): 432 to 959 s each on 16 vCPUs (AMD EPYC).", "ωB97X-D3(BJ) saddle search and vibrations, and single points in four functionals, in PySCF (18 atoms): 7,068 s on 16 vCPUs (AMD EPYC).", "ωB97X-D3(BJ) relaxation of a complex, its vibrations, and single points in four functionals, in PySCF, 2 runs (18 atoms): 1,867 to 3,529 s each on 16 vCPUs (AMD EPYC).", "CCSD(T) in a triple-zeta basis, and MP2 in that and a quadruple-zeta one, in PySCF, 4 runs (5 to 13 atoms): 248 to 517 s each on 8 vCPUs (AMD EPYC, Intel Xeon)."]}